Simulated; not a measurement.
{"series": "Crystals of Cl, Mo and O", "what_changes": "the composition, and with it the structure", "about": "These values are gathered from the members' own records, and the series may have further members that aren't given here. A pair of members is compared in the methods that have both. The methods disagree on it if two put it in opposite orders, each by more than any stated margin, and it's otherwise too close to tell if one is within that margin. Signs are counted likewise. A percentage is null where the mean size is within the margin. Agreement between methods doesn't show that they're right.", "quantities": [{"quantity": "the static energy of formation from the elements, in eV an atom", "methods_and_checks": ["Plane-wave PAW DFT, with no Hubbard U or spin–orbit coupling. rev-vdW-DF2 made the structures, and the other functionals are single points on those. Each energy had a search for lower electronic states, and is extrapolated to no smearing. optB88-vdW is close kin to rev-vdW-DF2, so their agreement shows little, and RPBE has no dispersion, which leaves layered and molecular crystals strained or unbound. O is counted from the free molecule. Cl is counted from the free molecule. This sort of solid hasn't been checked against measurements here."], "members": [{"member": "MoOCl4 in P-1 (2)", "rev-vdW-DF2": -1.231, "r²SCAN+rVV10": -1.307, "optB88-vdW": -1.314, "RPBE": -1.016}, {"member": "MoOCl3 in P2_1/c (14)", "rev-vdW-DF2": -1.299, "r²SCAN+rVV10": -1.419, "optB88-vdW": -1.387, "RPBE": -1.11}, {"member": "MoO2Cl2 in Cc (9)", "rev-vdW-DF2": -1.597, "r²SCAN+rVV10": -1.659, "optB88-vdW": -1.682, "RPBE": -1.386}], "agreement": {"margin": 0.01, "all methods": {"on_each_member's_sign": {"agree": 3, "disagree": 0}, "on_each_pair's_order": {"agree": 3, "disagree": 0}}, "r²SCAN+rVV10 against rev-vdW-DF2": {"on_each_member's_sign": {"agree": 3, "disagree": 0}, "on_each_pair's_order": {"agree": 3, "disagree": 0}, "mean_difference": -0.086, "mean_absolute_difference_as_percent_of_the_mean_size": 6.3, "mean_absolute_difference_in_changes_between_members_as_percent_of_their_mean_size": 15.8}, "optB88-vdW against rev-vdW-DF2": {"on_each_member's_sign": {"agree": 3, "disagree": 0}, "on_each_pair's_order": {"agree": 3, "disagree": 0}, "mean_difference": -0.0853, "mean_absolute_difference_as_percent_of_the_mean_size": 6.2, "mean_absolute_difference_in_changes_between_members_as_percent_of_their_mean_size": 1.4}, "RPBE against rev-vdW-DF2": {"on_each_member's_sign": {"agree": 3, "disagree": 0}, "on_each_pair's_order": {"agree": 3, "disagree": 0}, "mean_difference": 0.205, "mean_absolute_difference_as_percent_of_the_mean_size": 14.9, "mean_absolute_difference_in_changes_between_members_as_percent_of_their_mean_size": 7.1}}}]}